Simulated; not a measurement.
{"series": "Adsorption of N on monoclinic ZrO₂(-111)", "what_changes": "how the surface is ended", "about": "These values are gathered from the members' own records, and the series may have further members that aren't given here. A pair of members is compared in the methods that have both. The methods disagree on it if two put it in opposite orders, each by more than any stated margin, and it's otherwise too close to tell if one is within that margin. Signs are counted likewise. A percentage is null where the mean size is within the margin. Agreement between methods doesn't show that they're right.", "quantities": [{"quantity": "adsorption energy, in eV", "methods_and_checks": ["Plane-wave PAW DFT, with one adsorbate in a periodic slab's cell. A learned potential proposed the poses, r²SCAN+rVV10 relaxed the best, and the other functionals took its lowest structure, which they relaxed again on metals and left as it was elsewhere, so another form may be lower in them. Each value is for the lowest structure found in which the adsorbate stays whole, counted from the clean slab and the free adsorbate, and is negative for binding. A member that reacted in every start, or in effect in its lowest structure, is missing. Reactions weren't searched for and no barrier was calculated, so a member with no remark on a lower product may be only metastable too. Members can also differ in their cell, as each one's coverage shows, and unlike surfaces in their slab's thickness and in how fully they're ended."], "members": [{"member": "bare monoclinic ZrO₂(-111)", "note": "0.8 per nm²; N bonded to the surface's Zr at 2.10 Å, with 1 Zr–O bond of the slab opened; its class is unchecked against measurements", "r²SCAN+rVV10": -2.07, "rev-vdW-DF2": -2.45, "RPBE-D3": -2.25, "HSE06-D3": -2.17, "ωB97M-V": -1.9}, {"member": "fluorinated monoclinic ZrO₂(-111), with 18.0 F per nm²", "note": "0.8 per nm²; N bonded to the surface's Zr at 2.17 Å, with 3 Zr–O and 1 Zr–F bonds of the slab opened, reaching below the outermost atoms; counted from a metastable form of the clean slab; its class is unchecked against measurements; its own record has a doubt", "r²SCAN+rVV10": -0.72, "rev-vdW-DF2": -1.17, "RPBE-D3": -1.15, "HSE06-D3": -0.69, "ωB97M-V": -0.53}, {"member": "hydroxylated monoclinic ZrO₂(-111), with 4.5 bridging OH per nm²", "note": "0.8 per nm²; N bonded to the surface's Zr at 2.21 Å; its class is unchecked against measurements", "r²SCAN+rVV10": -1.58, "rev-vdW-DF2": -1.86, "RPBE-D3": -1.53, "HSE06-D3": -1.62, "ωB97M-V": -1.42}, {"member": "hydroxylated monoclinic ZrO₂(-111), with 2.3 terminal OH, 2.3 bridging OH and 2.3 H₂O per nm²", "note": "0.8 per nm²; N bonded to the surface's Zr at 2.15 Å, hydrogen-bonded, with 1 Zr–O and 1 O–H bonds of the slab opened, reaching below the outermost atoms; the search also met a lower product of a reaction, at -1.92 eV in r²SCAN+rVV10; its class is unchecked against measurements", "r²SCAN+rVV10": -1.52, "rev-vdW-DF2": -1.9, "RPBE-D3": -1.76, "HSE06-D3": -1.58, "ωB97M-V": -1.34}], "agreement": {"margin": 0.05, "all methods": {"on_each_member's_sign": {"agree": 4, "disagree": 0}, "on_each_pair's_order": {"agree": 5, "disagree": 1}}, "rev-vdW-DF2 against r²SCAN+rVV10": {"on_each_member's_sign": {"agree": 4, "disagree": 0}, "on_each_pair's_order": {"agree": 5, "disagree": 0, "too_close_to_tell": 1}, "mean_difference": -0.373, "mean_absolute_difference_as_percent_of_the_mean_size": 25.3, "mean_absolute_difference_in_changes_between_members_as_percent_of_their_mean_size": 12.4}, "RPBE-D3 against r²SCAN+rVV10": {"on_each_member's_sign": {"agree": 4, "disagree": 0}, "on_each_pair's_order": {"agree": 5, "disagree": 1}, "mean_difference": -0.2, "mean_absolute_difference_as_percent_of_the_mean_size": 15.3, "mean_absolute_difference_in_changes_between_members_as_percent_of_their_mean_size": 36.5}, "HSE06-D3 against r²SCAN+rVV10": {"on_each_member's_sign": {"agree": 4, "disagree": 0}, "on_each_pair's_order": {"agree": 5, "disagree": 0, "too_close_to_tell": 1}, "mean_difference": -0.0425, "mean_absolute_difference_as_percent_of_the_mean_size": 3.9, "mean_absolute_difference_in_changes_between_members_as_percent_of_their_mean_size": 10.0}, "ωB97M-V against r²SCAN+rVV10": {"on_each_member's_sign": {"agree": 4, "disagree": 0}, "on_each_pair's_order": {"agree": 6, "disagree": 0}, "mean_difference": 0.175, "mean_absolute_difference_as_percent_of_the_mean_size": 11.9, "mean_absolute_difference_in_changes_between_members_as_percent_of_their_mean_size": 2.4}}}]}